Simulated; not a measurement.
{"title": "Diffusion of Cr through hexagonal NbN, as an interstitial", "series": ["Cr in conducting nitrides, between the sites", "Guests in hexagonal NbN, between the sites"], "method": "Plane-wave PAW DFT in our DFT code, in a neutral periodic cell of the ideal crystal, of fixed size, at 0 K, with no zero-point energy or spin–orbit coupling. The learned potential PET-OMat-S 1.0 proposed starting structures, and gives none of the values. r²SCAN relaxed them with quicker settings: a 2×2×2 k-mesh, a smearing of 0.2 eV, coarser grids, larger cores for a host's late metals, and plane waves that fade out around 390 eV. r²SCAN's energies are single points at those structures, on a 6×6×6 mesh (interpolated from a coarser one) with that cutoff at 510 eV and a search for lower electronic and magnetic states, and are extrapolated from a smearing of 0.1 eV to none. PBEsol, RPBE and optB86b-vdW gave single points on the coarse mesh, with spin only where r²SCAN has moments and with those structures stretched to each one's own lattice, and take r²SCAN's correction for the mesh.", "search": "The potential found 6 forms and tried 65 paths between them. r²SCAN then made 11 relaxations, screened the saddles that could matter by single points, and made 22 climbing-image elastic bands, from bent starts. No saddle's vibrations were calculated. The search lets the guest push out a host atom that stays near, but adds no other defect to the ideal crystal. This is diffusion through the perfect lattice, while in a real film grain boundaries are often much faster.", "definitions": "The migration barrier is the highest saddle of the lowest path found on which the guest can travel without end, over the defect's lowest form. The highest saddle over the guest's own element is the solution energy plus the barrier. The guest comes from body-centred cubic Cr, begun antiferromagnetic, whose atoms' moments, in μB, are 2.5 in r²SCAN, 0.0 in PBEsol, 1.4 in RPBE and 0.8 in optB86b-vdW. A relaxation volume is by how much the defect would swell the crystal at a fixed shape (which the bulk modulus also assumes), and directions are on the conventional cell's three axes.", "known_errors": "Interstitials' barriers in compounds haven't been checked against measurements. In tests, a final mesh 1.6 times as dense moved 9 barriers by 0.01 eV on average (0.4% of their size, and 0.03 eV at most), and 21 vacancies' formation energies by 0.03 eV on average (1.4% of their size, and 0.13 eV at most). Cells of twice the size moved 14 barriers by 0.09 eV on average (3.0% of their size, and 0.39 eV at most), and 12 vacancies' formation energies by 0.07 eV on average (2.3% of their size, and 0.29 eV at most). VASP in our DFT code's place moved 7 barriers by 0.01 eV on average (0.3% of their size, and 0.02 eV at most), and 4 vacancies' formation energies by 0.01 eV on average (0.3% of their size, and 0.02 eV at most). The search can miss a lower path or form. Of 53 routes that a test searched again, twice as hard and with other potentials, 4 ended with a saddle or a resting form over 0.1 eV lower, and 2 with one that much higher, by up to 23% of the barrier. ", "host": {"name": "hexagonal NbN", "structure": "WC type", "space_group": "P-6m2 (187)", "r²SCAN lattice constants, Å": [2.953, 2.953, 2.876], "r²SCAN bulk modulus, GPa": 332, "supercell": "128 sites, at least 11.5 Å from their images", "formation energy, eV per atom": {"r²SCAN": -1.33, "PBEsol": -1.33, "RPBE": -0.95, "optB86b-vdW": -1.34}, "r²SCAN mean Bader charges, e": {"Nb": 1.59, "N": -1.59}, "r²SCAN chemical potentials, in eV from the pure elements'": {"Nb-rich": {"Nb": 0.0, "N": -2.66}, "N-rich": {"Nb": -2.66, "N": 0.0}}}, "values": {"migration barrier, eV": {"r²SCAN": 2.77, "PBEsol": 2.92, "RPBE": 2.75, "optB86b-vdW": 2.89}, "solution energy, eV": {"r²SCAN": 7.82, "PBEsol": 7.59, "RPBE": 7.32, "optB86b-vdW": 7.44}, "highest saddle over the guest's own element, eV": {"r²SCAN": 10.59, "PBEsol": 10.5, "RPBE": 10.07, "optB86b-vdW": 10.33}, "directions": "That barrier is for travel in all three dimensions.", "agreement": "r²SCAN, PBEsol, RPBE and optB86b-vdW put the migration barrier from 2.75 to 2.92 eV, a spread of 6% of r²SCAN's value."}, "rates": {"about": "Each is log₁₀ of a rate in s⁻¹, as ν exp(−E/kT) with that functional's energy. ν is 5.1 THz, the frequency in a sine-shaped well of the limiting hop's r²SCAN height, length and mass. That leaves out the entropy and the number of equivalent hops, which can add two or more decades, and an error of 0.1 eV is 0.75 decades at 400 °C.", "one interstitial's passages over the highest saddle": {"100 °C": {"r²SCAN": -24.8, "PBEsol": -26.7, "RPBE": -24.4, "optB86b-vdW": -26.3}, "400 °C": {"r²SCAN": -8.1, "PBEsol": -9.1, "RPBE": -7.8, "optB86b-vdW": -8.9}, "800 °C": {"r²SCAN": -0.3, "PBEsol": -1.0, "RPBE": -0.2, "optB86b-vdW": -0.9}}}, "the lowest form, in r²SCAN": {"form": "The guest lies off the sites, 1.38 Å from the nearest.", "guest's nearest atoms' distances, Å": {"N": [1.71, 2.0, 2.0]}, "guest's Bader charge, e": 0.23, "guest's Bader volume, Å³": 8.7, "guest's moment, μB": 0.0, "relaxation volume, Å³": 16.7, "atoms around the guest (x y z from it, Å)": "N 1.49 0.84 0.00; N -1.88 0.66 0.00; N -0.37 -1.96 0.00; Nb -0.38 1.64 -1.53; Nb -0.38 1.64 1.53; Nb 1.23 -1.14 -1.53; Nb 1.23 -1.14 1.53; Nb -1.83 -1.06 -1.46; Nb -1.83 -1.06 1.46; N 1.20 0.69 -2.90; N 1.20 0.69 2.90; N -0.31 3.26 0.00; N 2.67 -1.90 0.00; Nb 2.72 1.57 -1.47; Nb 2.72 1.57 1.47; N -1.79 0.70 -2.90; N -1.79 0.70 2.90; N -0.29 -1.90 -2.90; N -0.29 -1.90 2.90"}, "the highest saddle, in r²SCAN": {"on a hop in which": "the guest moves 0.84 Å", "guest's nearest atoms' distances, Å": {"N": [1.79, 1.91], "Nb": [1.9, 2.29, 2.29]}, "guest's Bader charge, e": 0.55, "guest's Bader volume, Å³": 9.3, "guest's moment, μB": 0.98, "relaxation volume, Å³": 19.7, "atoms around the guest (x y z from it, Å)": "N 0.69 -0.40 -1.60; Nb -1.63 0.94 0.23; N 0.63 -0.37 1.77; Nb 0.62 -2.20 0.16; Nb 2.21 0.56 0.16; N -2.56 -0.31 -1.35; N -1.01 2.37 -1.35; Nb -0.96 0.56 -2.71; N -2.53 -0.33 1.68; N -0.98 2.35 1.68; Nb -2.40 -1.98 0.14; Nb 0.52 3.07 0.14; Nb -0.94 0.54 3.03; N -0.94 -2.88 -1.30; N 2.02 2.25 -1.30; N -0.94 -2.88 1.59; N 2.02 2.25 1.59; Nb 0.55 -2.05 -2.79; Nb 2.05 0.55 -2.79"}, "path": {"about": "Energies here are r²SCAN's with the quicker settings, over form A, which is the lowest with the final ones. These hops can be repeated without end, and each round advances the guest by 2.56 Å along [1 2 0] on average.", "forms": {"A": {"energy, eV": 0.0, "form": "The guest lies off the sites, 1.38 Å from the nearest."}, "B": {"energy, eV": 2.54, "form": "The guest lies off the sites, 1.31 Å from the nearest."}}, "hops": [{"from": "A", "to": "A", "in which": "the guest moves 0.56 Å", "top, eV": 0.42}, {"from": "A", "to": "B", "in which": "the guest moves 1.39 Å", "top, eV": 2.6}, {"from": "B", "to": "B", "in which": "the guest moves 0.84 Å", "top, eV": 2.74}, {"from": "B", "to": "A", "in which": "the guest moves 1.39 Å", "top, eV": 2.6}]}, "run_times": ["r²SCAN relaxation of the perfect supercell, in our DFT code (128 atoms): 78 s on 16 vCPUs (AMD EPYC).", "r²SCAN single points at the full cutoff, on the fine mesh with a search for lower electronic states, and on the coarse mesh, in our DFT code (128 atoms): 542 s on 16 vCPUs (AMD EPYC).", "single points in PBEsol, RPBE, optB86b-vdW, in our DFT code (128 atoms): 111 s on 8 vCPUs (AMD EPYC).", "relaxations of a reference crystal or molecule in each functional, in our DFT code, 8 runs (1 to 2 atoms): 7 to 24 s each on 8 vCPUs (AMD EPYC).", "a search for forms and paths with the learned potential PET-OMat-S 1.0, which only proposes structures (129 atoms): 1,854 s on 8 vCPUs (Intel Xeon).", "a stretch of the search for the lowest path, which is many r²SCAN relaxations and elastic bands, in our DFT code (129 atoms): 1,785 s on one H100.", "r²SCAN single points at the full cutoff, on the fine mesh with a search for lower electronic states, and on the coarse mesh, in our DFT code, 3 runs (129 atoms): 32 to 42 s each on one H100.", "single points in PBEsol, RPBE, optB86b-vdW, in our DFT code (129 atoms): 56 s on one H100."]}